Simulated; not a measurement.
{"formula": "RaBeCl4", "space_group": "Pnna", "property": "orbital make-up of the electronic states", "method": {"name": "r²SCAN+rVV10, with Löwdin's projections of the states", "program": "our DFT code", "known_error": "In our tests on 61 crystals, our DFT code and VASP agreed within 0.05 eV on a centre and 1 point on a share nine times in ten, but another choice of orbitals often changes a share by 10 to 60% of itself, and typically moves a centre by 0.1 eV, or by 0.3 for an early metal's d and 0.7 for a metal's p."}, "notes": ["Our DFT code projects the states on free atoms' orbitals, made orthogonal by Löwdin's method, and our own script averages over energy, so counts and shares are approximate.", "A shell's centre is the mean energy of the middle 80% of its filled states, over all its element's atoms, and its marks are the means around their 10% and 90% points. Its count includes its share of the bonds, so a formally empty shell has one too.", "Energies are from the valence-band top, and states are counted down to −17 eV. A shell may have gaps between its marks, so its centre is a mean and needn't be a level. Weight in a distant band can pull a mark far out, and the centre too.", "The shares of the highest filled and the lowest empty state are means over any states that are degenerate with them. Those within 0.3 eV can differ, since a flatter band nearby can outweigh that state.", "The rest of the states lies in shells that aren't named, such as most elements' outer s, or in no orbital, as between the atoms. At the lowest empty state it is so large that the named shells are a poor description. Most metals' empty p shells aren't projected on, so their neighbours' counts and shares take in part of that weight.", "The empty d shell of Ra is projected on for the shares, and not for the counts.", "The d shell of Ra is wide enough to take in part of the neighbours' states, so its weight in the filled states can be too high.", "The values leave out spin–orbit coupling.", "The remaining notes are on the crystal's structure and ground state.", "Nearly all the compounds of Ra from which the hull is built are copies of like elements' compounds, so a missing competing phase is likelier than usual.", "The gap of a halide in r²SCAN+rVV10 is typically 25 to 35% too narrow, by our tests."], "values": {"filled_shells": {"Cl 3p": {"electrons_per_atom": 5.6, "centre_eV": -1.33, "lower_mark_eV": -3.0, "upper_mark_eV": -0.3}}, "shares_within_0.3_eV_of_the_valence_band_top_percent": {"Cl 3p": 98, "Ra 6d": 1, "the rest": 1}, "shares_within_0.3_eV_of_the_conduction_band_bottom_percent": {"Ra 6d": 63, "Cl 3p": 3, "the rest": 33}, "shares_of_the_highest_filled_state_percent": {"Cl 3p": 99}, "shares_of_the_lowest_empty_state_percent": {"Ra 6d": 6, "the rest": 94}}, "structure": {"cell": {"a": 6.996, "b": 9.974, "c": 9.387}, "sites": [["Ra", "4d", 0.1828, 0.25, 0.25], ["Be", "4c", 0.25, 0, 0.6854], ["Cl", "8e", 0.0192, 0.036, 0.8131], ["Cl", "8e", 0.187, 0.6629, 0.9344]], "relaxed_in": "r²SCAN+rVV10", "starting_structure": "a guess, made by putting other elements into another crystal's structure, with its cell estimated from like compounds, by learned potentials and a fit to DFT's volumes"}, "ground_state": {"method": "r²SCAN+rVV10", "program": "our DFT code", "energy_above_hull_meV_per_atom": 0, "magnetic_order": "none"}, "run_times": {"this_property": ["Our DFT code, r²SCAN+rVV10 single point with density of states, 2 runs (24 atoms, 36 k-points, 288-point k-mesh for the density of states): 48 to 75 s each on 16 vCPUs (Intel Xeon).", "Of these, the runs added for the analysis of the shells (methods run: r²SCAN+rVV10) used 13 vCPU-minutes.", "Of these, the runs added for the analysis of the band edges (methods run: r²SCAN+rVV10) used 20 vCPU-minutes.", "A calculation may also rest on runs that weren't added for it."]}}